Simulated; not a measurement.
{"formula": "Ag2SiAs2", "space_group": "I-42d", "property": "Pockels effect", "method": {"name": "r²SCAN perturbation theory for χ⁽²⁾, the Raman tensors, the Born charges and the vibrations at Γ, in a clamped cell at 0 K and at low optical frequency", "program": "The DFT code, with our own scripts for combining those by Veithen, Gonze and Ghosez's formula", "known_error": "The error of these figures isn't known, since our tests against measurement counted no such run."}, "caution": "Some of these results are doubtful; see the notes after them.", "structure": {"cell": {"a": 6.812, "c": 8.878}, "sites": [["Ag", "8d", 0.4434, 0.25, 0.125], ["Si", "4a", 0, 0, 0], ["As", "8d", 0.8255, 0.25, 0.125]], "relaxed_in": "r²SCAN", "starting_structure": "a guess, made by putting other elements into another crystal's structure, and relaxing or resizing it with learned potentials"}, "values": {"largest_r_pm_per_V": null, "largest_n3r_pm_per_V": null, "largest_n3r_over_the_permittivity_along_the_field_pm_per_V": null}, "ground_state": {"method": "r²SCAN", "program": "dft", "energy_above_hull_meV_per_atom": 56, "magnetic_order": "none"}, "notes_on_the_results": {"notes": ["This run failed a check, so its figures are only in these notes, as calculated, and aren't given as values. In r²SCAN the least direct gap is only 0.37 eV, under our limit of 0.7 eV, below which a response of third order depends strongly on the gap, and may not be converged.", "No r is given. A vibration at Γ is imaginary, at 38i cm⁻¹, so in r²SCAN the crystal would distort, unless zero-point motion or heat holds it. The ions' response is given only at a minimum. That vibration's kinetic energy is 85% Ag and 15% As. Moving the atoms along the vibration at 38i cm⁻¹ would lower the space group to I-4.", "The electrons' response keeps r²SCAN's own gap, which is about 0.4 eV on its k-mesh, though a mesh can miss the band edges. Their part of r doesn't rest on the vibrations, and in its own best directions reaches 1.43 pm/V. Their refractive index at low frequency is 3.700 for light polarised across c and 3.815 along it.", "The remaining notes are on the crystal's structure and ground state.", "In r²SCAN, a gap as narrow as this crystal's is often half the real one, or less."]}, "run_times": {"this_property": ["r²SCAN DFPT Raman tensors and χ⁽²⁾ with their ground state (10 atoms, 4×4×4 k-mesh, 7×7×7 k-mesh for the density and further k-points of its own for the field's response): 12 min on 16 vCPUs (Intel Xeon).", "r²SCAN DFPT Γ-point phonons, permittivity and Born charges with their ground state (10 atoms, 192 k-points, further k-points of its own for the field's response): 2.2 min on 16 vCPUs (Intel Xeon).", "Together these used 3.9 vCPU-hours."]}}